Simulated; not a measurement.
{"series": "Adsorption of MeSO3H on TiN(111)", "what_changes": "how the surface is ended", "about": "These values are gathered from the members' own records, and the series may have further members that aren't given here. A pair of members is compared in the methods that have both. The methods disagree on it if two put it in opposite orders, each by more than any stated margin, and it's otherwise too close to tell if one is within that margin. Signs are counted likewise. A percentage is null where the mean size is within the margin. Agreement between methods doesn't show that they're right.", "quantities": [{"quantity": "adsorption energy, in eV", "methods_and_checks": ["Plane-wave PAW DFT, with one adsorbate in a periodic slab's cell. A learned potential proposed the poses, r²SCAN+rVV10 relaxed the best, and the other functionals took its lowest structure, which they relaxed again on metals and left as it was elsewhere, so another form may be lower in them. Each value is for the lowest structure found in which the adsorbate stays whole, counted from the clean slab and the free adsorbate, and is negative for binding. A member that reacted in every start, or in effect in its lowest structure, is missing. Reactions weren't searched for and no barrier was calculated, so a member with no remark on a lower product may be only metastable too. Members can also differ in their cell, as each one's coverage shows, and unlike surfaces in their slab's thickness and in how fully they're ended."], "members": [{"member": "TiN(111), with a full layer of NH in the places of the next N", "note": "1.1 per nm²; hydrogen-bonded; the search also met a lower product of a reaction, at -1.34 eV in r²SCAN+rVV10; its class is unchecked against measurements", "r²SCAN+rVV10": -0.79, "rev-vdW-DF2": -0.67, "vdW-DF2": -0.53}, {"member": "TiN(111), with a full layer of O in the places of the next N", "note": "1.1 per nm²; O bonded to the surface's Ti at 1.98 Å, hydrogen-bonded, with 3 Ti–N bonds of the slab opened; the search also met a lower product of a reaction, at -1.65 eV in r²SCAN+rVV10; its class is unchecked against measurements", "r²SCAN+rVV10": -0.93, "rev-vdW-DF2": -0.8, "vdW-DF2": -1.33}, {"member": "TiN(111), with a full layer of O in the places of the next N, and H on one O in three", "note": "1.1 per nm²; hydrogen-bonded; the search also met a lower product of a reaction, at -1.20 eV in r²SCAN+rVV10; its class is unchecked against measurements", "r²SCAN+rVV10": -1.15, "rev-vdW-DF2": -1.06, "vdW-DF2": -0.94}], "agreement": {"margin": 0.05, "all methods": {"on_each_member's_sign": {"agree": 3, "disagree": 0}, "on_each_pair's_order": {"agree": 2, "disagree": 1}}, "rev-vdW-DF2 against r²SCAN+rVV10": {"on_each_member's_sign": {"agree": 3, "disagree": 0}, "on_each_pair's_order": {"agree": 3, "disagree": 0}, "mean_difference": 0.113, "mean_absolute_difference_as_percent_of_the_mean_size": 11.8, "mean_absolute_difference_in_changes_between_members_as_percent_of_their_mean_size": 11.1}, "vdW-DF2 against r²SCAN+rVV10": {"on_each_member's_sign": {"agree": 3, "disagree": 0}, "on_each_pair's_order": {"agree": 2, "disagree": 1}, "mean_difference": 0.0233, "mean_absolute_difference_as_percent_of_the_mean_size": 30.3, "mean_absolute_difference_in_changes_between_members_as_percent_of_their_mean_size": 183.3}}}]}